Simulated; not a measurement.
{"material": "amorphous Al₄₂Si₃₆Y₁₅Ti₇ oxynitride with 31% N", "family": "silicate, aluminate and oxynitride glasses", "design": {"Al": 42, "Mg": 0, "Sr": 0, "La": 0, "Y": 15, "Sc": 0, "Ta": 0, "Ti": 7, "nitrogen": 31}, "nominal_atomic_percent": {"Al": 16.9, "Si": 14.49, "Y": 6.04, "Ti": 2.82, "O": 41.23, "N": 18.52}, "method": "One small cell of this glass, which a learned potential quenched from the melt. r²SCAN in the DFT code relaxed the atoms without spin, in a cell whose volume the potential had set, and HSE06 was run on the result. A gap lies between a cell's highest filled and lowest empty levels at Γ, so tail and defect states count. The formation energy is from the elements' crystals and O₂ and N₂ molecules, with no correction. The quench is many orders of magnitude faster than any real melt's, and the glass has no hydrogen or pores, so a deposited film may be denser or lighter. This composition may crystallise, unmix or lose nitrogen when it is really melted.", "check_against_measurements": "None of these values has been checked against measurements.", "atoms_in_the_cell": {"Al": 14, "N": 15, "O": 32, "Si": 11, "Ti": 2, "Y": 5}, "shows_crystalline_order": false, "formation_energy_ev_per_atom": -2.535, "r2scan_gap_ev": 2.916, "hse06_gap_ev": 4.019, "relaxation": {"converged": true, "steps": 7, "energy_change_ev": -0.089, "largest_force_left_ev_per_angstrom": 0.018}, "structure_from_the_learned_potential": {"cubic_cell_side_angstrom": 9.892, "positions_angstrom": {"Al": [[8.585, 7.53, 2.893], [7.391, 6.1, 5.141], [1.887, 8.244, 2.462], [3.567, 8.633, 9.306], [9.773, 4.573, 3.481], [2.835, 3.815, 6.259], [2.736, 5.925, 8.4], [4.901, 3.675, 1.374], [8.8, 2.295, 1.05], [7.177, 3.713, 3.131], [8.216, 3.149, 8.478], [7.954, 0.461, 7.459], [0.534, 5.492, 6.252], [0.943, 3.997, 9.092]], "N": [[4.53, 1.844, 1.891], [1.727, 4.661, 7.463], [3.812, 5.018, 2.02], [1.812, 0.215, 2.723], [1.632, 5.593, 0.094], [8.776, 6.353, 6.478], [7.107, 6.838, 8.824], [1.496, 4.879, 2.887], [9.471, 7.421, 9.216], [2.124, 3.071, 0.645], [8.758, 2.091, 6.899], [4.569, 5.662, 8.433], [1.339, 6.984, 5.596], [9.46, 8.846, 3.865], [2.516, 7.686, 8.095]], "O": [[7.602, 7.911, 1.431], [0.355, 7.376, 1.89], [6.695, 3.903, 7.764], [7.727, 9.582, 9.121], [1.125, 9.395, 6.324], [7.372, 2.27, 9.879], [5.074, 8.426, 8.026], [0.02, 4.022, 5.223], [6.865, 7.424, 3.995], [3.53, 8.801, 5.731], [5.362, 9.534, 3.46], [4.358, 3.341, 6.99], [2.221, 8.154, 0.673], [1.752, 2.368, 6.079], [9.161, 0.83, 1.87], [6.339, 4.479, 1.884], [3.324, 0.544, 9.484], [0.12, 1.528, 4.399], [4.467, 1.676, 4.727], [9.723, 2.686, 9.493], [8.789, 5.978, 3.743], [6.95, 4.424, 4.736], [3.319, 4.837, 4.898], [6.239, 0.899, 7.207], [8.065, 9.032, 6.341], [6.682, 2.047, 3.595], [4.88, 3.188, 9.557], [9.087, 4.772, 8.579], [6.03, 6.712, 6.325], [8.824, 3.479, 2.451], [3.104, 7.193, 3.26], [4.907, 8.687, 0.646]], "Si": [[2.245, 8.101, 6.505], [2.253, 4.591, 1.392], [0.914, 7.149, 0.329], [8.591, 6.285, 8.169], [0.098, 0.407, 3.163], [0.1, 2.435, 5.781], [5.249, 1.256, 3.315], [7.928, 8.069, 9.723], [5.653, 6.893, 7.931], [2.964, 5.513, 3.474], [5.134, 4.081, 8.253]], "Ti": [[9.652, 8.221, 5.627], [2.778, 1.393, 1.145]], "Y": [[2.532, 0.671, 4.901], [5.791, 8.856, 5.675], [5.393, 7.478, 2.285], [6.228, 2.672, 5.884], [5.656, 0.831, 9.535]]}}, "structure_relaxed_by_dft": {"cubic_cell_side_angstrom": 9.892, "positions_angstrom": {"Al": [[8.596, 7.524, 2.877], [7.394, 6.097, 5.147], [1.869, 8.23, 2.474], [3.556, 8.637, 9.308], [9.772, 4.571, 3.467], [2.839, 3.818, 6.258], [2.737, 5.929, 8.4], [4.904, 3.691, 1.381], [8.81, 2.292, 1.049], [7.176, 3.703, 3.139], [8.217, 3.165, 8.49], [7.951, 0.45, 7.461], [0.539, 5.5, 6.234], [0.935, 4.015, 9.08]], "N": [[4.528, 1.857, 1.899], [1.732, 4.675, 7.453], [3.817, 5.05, 2.003], [1.829, 0.216, 2.719], [1.63, 5.576, 0.089], [8.792, 6.375, 6.46], [7.112, 6.86, 8.793], [1.492, 4.889, 2.876], [9.476, 7.422, 9.21], [2.149, 3.058, 0.67], [8.747, 2.098, 6.908], [4.571, 5.671, 8.44], [1.333, 6.991, 5.594], [9.492, 8.832, 3.847], [2.484, 7.683, 8.112]], "O": [[7.601, 7.908, 1.425], [0.357, 7.363, 1.874], [6.686, 3.896, 7.775], [7.727, 9.581, 9.127], [1.097, 9.374, 6.333], [7.381, 2.269, 9.881], [5.05, 8.422, 8.006], [0.028, 4.017, 5.213], [6.869, 7.429, 4.005], [3.509, 8.815, 5.748], [5.334, 9.528, 3.46], [4.362, 3.351, 6.997], [2.244, 8.129, 0.689], [1.751, 2.37, 6.106], [9.173, 0.833, 1.876], [6.367, 4.452, 1.869], [3.336, 0.554, 9.482], [0.149, 1.513, 4.412], [4.454, 1.676, 4.733], [9.733, 2.703, 9.496], [8.782, 5.971, 3.725], [6.956, 4.415, 4.74], [3.32, 4.823, 4.889], [6.236, 0.907, 7.232], [8.048, 9.049, 6.323], [6.663, 2.039, 3.607], [4.866, 3.192, 9.563], [9.078, 4.785, 8.57], [6.022, 6.706, 6.32], [8.823, 3.457, 2.471], [3.108, 7.195, 3.279], [4.918, 8.679, 0.636]], "Si": [[2.236, 8.089, 6.513], [2.26, 4.595, 1.395], [0.929, 7.145, 0.315], [8.594, 6.303, 8.152], [0.12, 0.399, 3.158], [0.099, 2.434, 5.789], [5.236, 1.248, 3.321], [7.934, 8.066, 9.717], [5.647, 6.902, 7.922], [2.957, 5.516, 3.474], [5.133, 4.089, 8.266]], "Ti": [[9.648, 8.227, 5.623], [2.794, 1.396, 1.146]], "Y": [[2.52, 0.669, 4.919], [5.795, 8.839, 5.678], [5.374, 7.467, 2.278], [6.213, 2.673, 5.886], [5.661, 0.828, 9.529]]}}, "run_times": ["a learned potential's quench at 7 K/ps in LAMMPS, 4 melts to a run, 4 runs (400 atoms): 2,857 to 3,381 s each on 4 vCPUs (Intel Xeon).", "a learned potential's quench of 6 small cells in LAMMPS (82 atoms): 317 s on 4 vCPUs (AMD EPYC).", "r²SCAN relaxation, 6 runs (77 to 82 atoms): 22 to 135 s each on 16 vCPUs (AMD EPYC).", "r²SCAN single point, 6 runs (77 to 82 atoms): 9 to 19 s each on 16 vCPUs (AMD EPYC, Intel Xeon).", "HSE06 single point, 6 runs (77 to 82 atoms): 14 to 26 s each on 16 vCPUs (AMD EPYC, Intel Xeon)."]}